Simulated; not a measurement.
{"formula": "BaCr2Se4", "space_group": "Pmmn", "property": "effective masses", "method": {"name": "r²SCAN+rVV10 without spin–orbit coupling or phonons, as the bare bands' conductivity masses, averaged over each edge's carriers at 300 K", "program": "The DFT code and BoltzTraP2 26.3.1", "known_error": "We have no test on magnets, whose masses depend strongly on the functional."}, "notes": ["A carrier's mass is the harmonic mean over directions.", "The distance to the next band is the least at one k-point, among the states within 0.1 eV of the edge.", "The moments are held in their order, which a real crystal may have lost at 300 K. Another order, even of nearly the same energy, can halve or double a heavy mass.", "Values are capped at 50 mₑ. A heavier mass is only rough, and the interpolation's noise can make it far too light.", "Coordinates of k are in the reciprocal axes of the conventional cell.", "The remaining notes are on the crystal's structure and ground state.", "Without a U, the gap in r²SCAN+rVV10 of a compound with moments on an open d shell can be several times too narrow.", "r²SCAN+rVV10 can choose the wrong magnetic order, or give one to a crystal that really has none."], "caution": "Some of these results are doubtful; see the notes after them.", "values": {"electron_mass_mₑ": 1.7, "electron_masses_by_direction_mₑ": {"along a": 0.9, "along c": 1.5, "along b": "over 50"}, "electron_density_of_states_mass_mₑ": 5.8, "effective_density_of_conduction_states_at_300_K_per_cm3": 3.5e+20, "conduction_bottom_at": "near k = (0.44, 0.23, 0.26)", "distance_to_the_next_conduction_band_of_its_spin_eV": 0.0, "hole_mass_mₑ": 2.3, "hole_masses_by_direction_mₑ": {"along a": 1.1, "along c": 2.3, "along b": "over 50"}, "hole_density_of_states_mass_mₑ": 2.8, "effective_density_of_valence_states_at_300_K_per_cm3": 1.2e+20, "valence_top_at": "Γ", "distance_to_the_next_valence_band_of_its_spin_eV": 0.01}, "structure": {"origin_choice": 2, "cell": {"a": 7.454, "b": 14.934, "c": 6.47}, "sites": [["Ba", "2a", 0.25, 0.25, 0.1408], ["Ba", "2b", 0.25, 0.75, 0.4743], ["Cr", "4c", 0, 0, 0], ["Cr", "4e", 0.25, 0.0008, 0.4958], ["Se", "4e", 0.25, 0.0914, 0.8238], ["Se", "4e", 0.25, 0.5908, 0.1588], ["Se", "8g", 0.0004, 0.5924, 0.6664]], "relaxed_in": "r²SCAN+rVV10", "starting_structure": "a guess, made by putting other elements into another crystal's structure, and relaxing or resizing it with learned potentials"}, "ground_state": {"method": "r²SCAN+rVV10", "program": "dft", "energy_above_hull_meV_per_atom": 0, "magnetic_order": "antiferromagnetic", "kind_of_order_is_decided_in_this_method": false}, "notes_on_the_results": {"notes": ["Electrons, whose edge lies at a point near k = (0.44, 0.23, 0.26): 0.90 mₑ along a, 1.54 along c and 86 along b, with a harmonic mean of 1.69. Their density-of-states mass, with all bands and valleys, is 5.84 mₑ. At the edge's own wavevector, the next band of its spin lies 0.03 eV higher. Among the states within 0.1 eV of the edge, that vertical distance falls to zero.", "Holes, whose edge lies at Γ: 1.13 mₑ along a, 2.31 along c and 170 along b, with a harmonic mean of 2.27. Their density-of-states mass, with all bands and valleys, is 2.76 mₑ. At the edge's own wavevector, the next band of its spin lies 0.07 eV lower. Among the states within 0.1 eV of the edge, that vertical distance falls to about 0.01 eV.", "HSE06 puts the conduction bottom at Γ, so the electrons' masses may differ from these.", "The remaining notes are on the crystal's structure and ground state.", "The magnetic order is undecided, since the lowest states are too close to rank with confidence.", "The gap depends on the order: in r²SCAN+rVV10 and on the same k-points, another state, with a net moment of 6.0 μB per formula unit, has a gap that is 0.22 eV narrower."]}, "run_times": {"this_property": ["r²SCAN+rVV10 single point with band energies, 7 runs (28 atoms, 60 k-points, spin-polarised): from 38 s (bands at 1 k-point) to 5.2 min (bands at 320 k-points) on 16 vCPUs (AMD EPYC), summing to 24 min.", "BoltzTraP2, band interpolation and Boltzmann transport (28 atoms, 20 bands, 712 irreducible k-points): 17 s on 4 vCPUs (AMD EPYC).", "Together these used 6.3 vCPU-hours."]}}